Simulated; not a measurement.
{"property": "segregation of a dopant, solute or vacancy to a planar fault", "host": "Si", "host_structure": "diamond-cubic", "fault": "coherent twin boundary on (1 1 1)", "guest": "interstitial Cr, at a charge of +1", "series": ["Interstitials at the coherent twin boundary on (1 1 1) in diamond-cubic Si"], "definition": "A segregation energy is that of the cell with the guest at a site, less that with it at the reference, 5.9 Å from the fault's middle. A negative one means that the fault binds the guest. The cell has a uniform background of opposite charge, and no free carriers. The record is for this charge alone, which needn't be the stable one.", "method": "r²SCAN, with plane waves and PAW, in a fixed periodic cell of 288 sites, in which the faults lie 19 Å apart and the guest 13.3 Å from its images. The learned potential PET-MAD, which knows no charge, relaxed 18 starts, in the empty spheres and bonds near the fault and far from it. r²SCAN relaxed every atom from 13 starts, among them the potential's lowest forms, shaken and without symmetry. The plane waves faded out smoothly about a cutoff of 480 eV, with Gaussian smearing of 0.01 eV, and energies are taken to zero width. The k-mesh was 2×2×1, shifted off Γ. The DFT code's search for lower electronic states ran on each final structure, and included magnetic ones. HSE06 and PBEsol repeated the main sites as single points on r²SCAN's structures, at 390 and 390 eV. The structures were scaled by 0.998 for PBEsol, which brings the pure host to that functional's own volume. There is no spin–orbit coupling, and no vibration or temperature. Neighbours are listed out to 2.88 Å, or to 1.22 times the nearest one's distance if that is more.", "known_errors": "No segregation energy has been checked against a measurement. Wider or longer cells moved ten guests' energies by 0.003 eV (3%) on average, and at most by 0.019. A search with about three times the starts, and harder shakes, changed one of 32 cases drawn at random by over 0.01 eV: an interstitial H, by 0.08. None of those guests had a lone pair.", "segregation_energy_on_the_lowest_site_found_in_the_fault's_own_layers_eV": {"r2SCAN": -0.012, "HSE06": -0.01, "PBEsol": -0.008}, "agreement": "A method is within 0.01 of zero, so the sign is unsure. They span 0.004, or 40% of their mean size.", "sites": [{"height_ang": 0.0, "segregation_energy_eV": {"r2SCAN": 0.018}, "r2SCAN": {"neighbours_ang": "6 Si at 2.589, 6 Si at 2.986", "bader_charge_e": 0.8, "moment_muB": 3.74, "gap_on_a_mesh_that_misses_the_band_edges_eV": 0.7}}, {"height_ang": -2.76, "segregation_energy_eV": {"r2SCAN": -0.012, "HSE06": -0.01, "PBEsol": -0.008}, "r2SCAN": {"neighbours_ang": "4 Si at 2.471, 6 Si at 2.746", "bader_charge_e": 0.76, "moment_muB": 3.51, "gap_on_a_mesh_that_misses_the_band_edges_eV": 0.66}}, {"height_ang": -3.55, "segregation_energy_eV": {"r2SCAN": 0.001}, "r2SCAN": {"neighbours_ang": "3 Si at 2.470, 1 Si at 2.479, 3 Si at 2.742, 3 Si at 2.747", "bader_charge_e": 0.76, "moment_muB": 3.52, "gap_on_a_mesh_that_misses_the_band_edges_eV": 0.7}}, {"height_ang": -5.91, "role": "the reference", "stands_at_eV": 0.0, "r2SCAN": {"neighbours_ang": "4 Si at 2.471, 3 Si at 2.741, 3 Si at 2.749", "bader_charge_e": 0.76, "moment_muB": 3.51, "gap_on_a_mesh_that_misses_the_band_edges_eV": 0.68}}, {"height_ang": -6.69, "segregation_energy_eV": {"r2SCAN": 0.003}, "r2SCAN": {"neighbours_ang": "4 Si at 2.471, 6 Si at 2.745", "bader_charge_e": 0.76, "moment_muB": 3.52, "gap_on_a_mesh_that_misses_the_band_edges_eV": 0.68}}, {"height_ang": -9.05, "segregation_energy_eV": {"r2SCAN": 0.0}, "r2SCAN": {"neighbours_ang": "4 Si at 2.471, 5 Si at 2.745, 1 Si at 2.748", "bader_charge_e": 0.76, "moment_muB": 3.51, "gap_on_a_mesh_that_misses_the_band_edges_eV": 0.7}}], "clean_fault_r2SCAN": {"energy_mJ_per_m2": 18.7, "expansion_along_the_normal_ang": 0.017, "volume_for_each_site_ang3": 20.19}, "perfect_crystal_r2SCAN": {"space_group": "Fd-3m (227)", "unstrained_cell_to_which_the_indices_refer": {"a_ang": 5.444, "b_ang": 5.444, "c_ang": 5.444, "alpha": 90.0, "beta": 90.0, "gamma": 90.0}, "bulk_modulus_at_fixed_shape_and_sites_GPa": 97, "unstrained_gap_eV": 0.77}, "structures_r2SCAN": {"about": "The atoms are those nearest the guest, in Å from it, with z along the fault's normal.", "cell_ang": [[11.55, -6.668, 0.0], [0.0, 13.336, 0.0], [0.0, 0.0, 37.755]], "at_a_height_of_-2.76_ang": ["Cr 0.000 0.000 0.000", "Si 0.000 0.000 -2.471", "Si -2.017 -1.165 0.823", "Si 0.000 2.330 0.823", "Si 2.018 -1.165 0.823", "Si -1.941 -1.121 -1.583", "Si 0.001 2.242 -1.583", "Si 1.942 -1.121 -1.583", "Si -1.940 1.120 1.591", "Si 0.000 -2.240 1.591", "Si 1.940 1.120 1.591"], "at_the_reference": ["Cr 0.000 0.000 0.000", "Si 0.000 0.000 -2.469", "Si -2.016 -1.164 0.832", "Si 2.016 -1.164 0.832", "Si 0.000 2.328 0.832", "Si -1.940 -1.120 -1.578", "Si 1.941 -1.120 -1.578", "Si 0.000 2.241 -1.578", "Si 0.000 -2.238 1.597", "Si -1.938 1.120 1.596", "Si 1.939 1.119 1.596"]}, "run_times": ["r²SCAN relaxation of the perfect crystal, in the DFT code (2 atoms): 6 s on 8 vCPUs (AMD EPYC).", "r²SCAN relaxation of a fault, with single points of it and of the perfect crystal, in the DFT code (24 atoms): 32 s on 16 vCPUs (AMD EPYC).", "a search of a guest's sites and forms on the learned potential PET-MAD (288 atoms): 241 s on 16 vCPUs (AMD EPYC).", "r²SCAN runs of the wide cell without a guest, in the DFT code, 2 runs (288 atoms): 71 to 117 s each on 16 vCPUs (AMD EPYC, Intel Xeon).", "r²SCAN relaxation and single point of a guest at one site, in the DFT code, 13 runs (289 atoms): 1,154 to 2,462 s each on 16 vCPUs (AMD EPYC, Intel Xeon).", "HSE06 single points on r²SCAN's structures, in the DFT code (289 atoms): 92 s on one H100.", "PBEsol search for the perfect crystal's volume, in the DFT code (2 atoms): 4 s on 8 vCPUs (AMD EPYC).", "PBEsol single points on r²SCAN's structures, in the DFT code, 2 runs (289 atoms): 1,332 to 1,921 s each on 16 vCPUs (Intel Xeon)."]}